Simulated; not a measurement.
{"formula": "MnAs2Te4", "space_group": "C2/m", "property": "effective masses", "method": {"name": "r²SCAN+rVV10 without spin–orbit coupling or phonons, as the bare bands' conductivity masses, averaged over each edge's carriers at 300 K", "program": "The DFT code and BoltzTraP2 26.3.1", "known_error": "We have no test on magnets, whose masses depend strongly on the functional."}, "notes": ["A carrier's mass is the harmonic mean over directions.", "The distance to the next band is the least at one k-point, among the states within 0.1 eV of the edge.", "Spin–orbit coupling on its heavy atoms can change the masses markedly.", "The moments are held in their order, which a real crystal may have lost at 300 K. Another order, even of nearly the same energy, can halve or double a heavy mass.", "The remaining notes are on the crystal's structure and ground state.", "Without a U, the gap in r²SCAN+rVV10 of a compound with moments on an open d shell can be several times too narrow.", "r²SCAN+rVV10 can choose the wrong magnetic order, or give one to a crystal that really has none."], "caution": "Some of these results are doubtful; see the notes after them.", "values": {"electron_mass_mₑ": 0.31, "electron_masses_by_direction_mₑ": {"along b": 0.18, "at 10° from a": 0.33, "at 10° from the normal to the ab plane": 1.0}, "electron_density_of_states_mass_mₑ": 0.37, "effective_density_of_conduction_states_at_300_K_per_cm3": 5.6e+18, "distance_to_the_next_conduction_band_of_its_spin_eV": 0.08, "hole_mass_mₑ": 0.87, "hole_masses_by_direction_mₑ": {"along b": 0.66, "at 18° from a": 0.79, "at 18° from the normal to the ab plane": 1.6}, "hole_density_of_states_mass_mₑ": 1.6, "effective_density_of_valence_states_at_300_K_per_cm3": 4.9e+19, "distance_to_the_next_valence_band_of_its_spin_eV": 0.05}, "structure": {"cell": {"a": 13.848, "b": 4.061, "c": 15.848, "beta": 116.99}, "sites": [["Mn", "2a", 0, 0, 0], ["Mn", "2c", 0, 0, 0.5], ["As", "4i", 0.2332, 0, 0.3823], ["As", "4i", 0.3601, 0, 0.126], ["Te", "4i", 0.0134, 0, 0.1818], ["Te", "4i", 0.1832, 0, 0.6839], ["Te", "4i", 0.3333, 0, 0.9499], ["Te", "4i", 0.3962, 0, 0.5582]], "relaxed_in": "r²SCAN+rVV10", "starting_structure": "a guess, made by putting other elements into a known structure and scaling its cell"}, "ground_state": {"method": "r²SCAN+rVV10", "program": "dft", "energy_above_hull_meV_per_atom": 41, "magnetic_order": "antiferromagnetic"}, "notes_on_the_results": {"notes": ["The gap of these bands, 0.51 eV, is well under HSE06's, 0.87, so a light band's mass is probably too light.", "The real crystal may be a metal, without these band edges.", "The magnetic cell is twice as large as the crystal's primitive cell. That folds the bands, so the next band can be the same one, brought from another wavevector.", "The remaining notes are on the crystal's structure and ground state.", "Another structure of this formula, one built by analogy in space group R-3m, lies 8 meV per atom below the crystal."]}, "run_times": {"this_property": ["r²SCAN+rVV10 single point with band energies, 7 runs (28 atoms, 120 k-points, spin-polarised): from 51 s (bands at 1 k-point) to 8.6 min (bands at 320 k-points) on 16 vCPUs, summing to 31 min.", "BoltzTraP2, band interpolation and Boltzmann transport (28 atoms, 20 bands, 699 irreducible k-points): 26 s on 4 vCPUs (AMD EPYC).", "Together these used 8.3 vCPU-hours."]}}